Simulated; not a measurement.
{"reaction": "HN(CH3)2 + SiF(OSiH3)3 → HF + Si(OSiH3)3(N(CH3)2)", "site": "SiF(OSiH3)3 stands for a fluoride. The surface is silica.", "what": "Exchange. It breaks H–N and Si–F, and makes H–F and Si–N.", "about": "In area-selective deposition, unwanted growth often starts at a few sites or flaws of the surface that should stay bare. This is one first reaction at such a site, of a precursor, a fragment of one, an inhibitor, a co-reactant or a by-product. The second reactant is a small molecule that stands for one site of a surface, and its other groups only cap the bonds that would go on into the solid. It's free in the gas, so it lacks the solid's stiffness, crowding and neighbouring sites, and a cap that bends round and binds can set a value or a trend. Each molecule is taken as a monomer, though some dimerise, as many of Al's do. The entropies and rates are those of two free molecules, so they don't give a chance of sticking to a surface. The reaction was listed by rule, so the same pair may react faster in another way, and its molecules may never have been made. A complex may be held by a cap, and needn't be the lowest. Formulas show which atoms were joined at the start, and no multiple bonds.", "method": {"program": "PySCF 2.15.1, in Gaussian basis sets with density fitting. Elements beyond Kr have scalar-relativistic core potentials, and lighter ones no relativity.", "search": "The learned potential OrbMol-v2 searched each molecule's shapes, conformers and spins. It sought the path from random guesses with the bonds half made, and by drawing the free molecules together, and followed each saddle down on both sides. Isomers of one complex are taken to interconvert freely.", "structures": "The lowest few forms of each molecule and the lowest path's saddles were relaxed in ωB97X-D3(BJ), in def2-TZVP with def2-SVP on C and H. So were that path's intermediates, and the reactants' complex and the deepest one where the potential binds them by over 34 kJ/mol, in one whole spin. That functional also gave the harmonic vibrations (by finite differences), the dipoles, the Mayer bond orders and the Hirshfeld charges, whose free atoms are spherical, spin-restricted Hartree–Fock ones.", "energies": "Single points on those structures in def2-TZVPD, with no counterpoise correction. ωB97M-V is the main method, and each molecule has the spin that is lowest in it. Open shells are unrestricted, and so is a singlet saddle, pair's complex or molecule with a partly filled d shell, where ωB97X-D3(BJ) finds that lower. Those states were tested for stability only in that functional, from which the others start. The d⁰ molecules of Cr, Ru and Os were tested too, unless a doubt says otherwise, but are taken as open shells only where all four functionals prefer that by 8 kJ/mol or more, since exact exchange favours it. Other singlet molecules are restricted and untested. r²SCAN has no exact exchange, and usually puts barriers too low. Spin–orbit coupling is left out, but for the levels of free O, OH and halogen atoms, which are from separate first-order PBE0 runs in our DFT code.", "thermal_terms": "Ideal gases at 1 bar, of rigid rotors with unscaled harmonic vibrations, each in one conformer. The entropy of modes under about 100 cm⁻¹ is damped by Grimme's formula. All the methods share these terms.", "rates": "Transition-state theory from the free reactants over each saddle, with Eckart's tunnelling. That is in series with their meeting, as hard spheres 5 Å across, and with the products' parting, by detailed balance with such a meeting (or for a single product, with its falling apart at kT/h). They're forward rates, in the limit of high pressure, with any complex in a steady state. An error of 10 kJ/mol changes one eightfold at 300 °C. The shared entropies' error can be tenfold too, and isn't in the spread."}, "known_errors": ["Against measurements on small molecules, ωB97M-V missed three of our five marks. Its reaction enthalpies are off by 7 kJ/mol on average (8%) in 27 cases with no transition metal, which passed, and by 20 (24%) in 14 with one, which missed. Its 16 rates of abstraction are off threefold on average, which passed. Its 12 other rates are off twentyfold, and their changes between like cases by 106%, which missed. The worst are its only two of transition metals: Ti(NMe2)4 with NH3 is ten million times too slow, for no known reason, and Fe(CO)4 with H2, which changes spin, 20,000 times too fast. Its 20 activation energies are off by 7 kJ/mol (42%), which missed. In that order CCSD(T), which lacks that Ti case, is off by 6%, 16%, elevenfold, eightfold and 21%. Four more cases have no calculated rate. Nearly all the rates are of silanes and germanes, and none is of Mo, W, Ru, Rh or Ir, nor of an exchange between centres, a silylation, an addition to an oxo or a transfer of O.", "In 47 random cases with a rate, most of them small, a separate search from other random starts gave one over ten times higher in 1 (2%), by 300,000 times, and over ten times lower in 2.", "DFT refines only the potential's lowest saddle for a stage, unless that fails. ", "No site's model was checked against a measurement on a surface. So a small difference between two sites may be chance."], "molecules": {"HN(CH3)2": {"spin": "singlet", "reacting_bonds": ["H–N 1.01 Å, order 0.98"], "dipole_D": 1.07, "symmetry_number": 1}, "SiF(OSiH3)3": {"spin": "singlet", "reacting_bonds": ["Si–F 1.58 Å, order 1.22"], "charges_e": ["Si +0.63"], "dipole_D": 2.32, "symmetry_number": 3}, "HF": {"spin": "singlet", "reacting_bonds": ["H–F 0.93 Å, order 0.97"], "dipole_D": 1.9, "symmetry_number": 1}, "Si(OSiH3)3(N(CH3)2)": {"spin": "singlet", "reacting_bonds": ["Si–N 1.69 Å, order 1.21"], "charges_e": ["Si +0.57"], "dipole_D": 1.27, "symmetry_number": 1}}, "reaction_enthalpy_at_298_K_kJ_mol": {"ωB97M-V": 77.2, "PW6B95-D3(BJ)": 80.5, "PBE0-D3(BJ)": 73.6, "r²SCAN-D4": 82.9, "range": "9.3 kJ/mol, 12% of their mean size", "signs": "agree"}, "of_which_zero_point_kJ_mol": -8.8, "reaction_entropy_at_298_K_J_mol_K": -19.1, "ωB97M-V_reaction_free_energy_at_1_bar_kJ_mol": {"100 °C": 84.8, "200 °C": 87.1, "300 °C": 89.2, "400 °C": 91.3}, "paths": [{"whole_spin": "singlet", "tries": 248, "path": "The lowest found. A lower one may exist.", "stages": [{"saddle_between": "the reactants' complex and the products' complex, by descents on the potential, whose saddle is like this one", "imaginary_mode_cm-1": "101i", "enthalpy_over_the_free_reactants_at_298_K_kJ_mol": {"ωB97M-V": 51.1, "PW6B95-D3(BJ)": 57.3, "PBE0-D3(BJ)": 51.6, "r²SCAN-D4": 50.1, "range": "7.2 kJ/mol, 14% of their mean size", "signs": "agree"}, "of_which_zero_point_kJ_mol": 6.2, "entropy_at_298_K_J_mol_K": -206.1, "parting": ["H–N 1.10 Å, order 0.71", "Si–F 2.57 Å, order 0.17"], "forming": ["H–F 1.40 Å, order 0.27", "Si–N 1.82 Å, order 0.88"], "charge_on_the_first_reactants_atoms_e": 0.36, "structure_Å": "C 0.00 0.00 0.00; H 0.28 0.89 -0.59; H -0.26 -0.82 -0.68; H -0.87 0.24 0.63; N 1.13 -0.41 0.86; H 0.94 -1.40 1.31; C 1.47 0.60 1.88; H 0.58 0.83 2.48; H 2.25 0.20 2.53; H 1.84 1.51 1.39; F 1.35 -2.75 1.39; Si 2.57 -1.03 -0.08; O 3.05 0.28 -0.90; Si 3.38 0.57 -2.50; H 4.31 -0.45 -3.03; H 2.12 0.55 -3.28; H 3.99 1.92 -2.58; O 2.07 -2.12 -1.15; Si 1.33 -3.61 -1.06; H -0.09 -3.49 -0.67; H 2.10 -4.60 -0.28; H 1.34 -4.05 -2.49; O 3.71 -1.44 0.97; Si 3.86 -2.59 2.17; H 3.66 -3.96 1.68; H 3.04 -2.23 3.35; H 5.29 -2.45 2.57"}], "lowest_complexes_found": [{"what": "the reactants' complex", "enthalpy_over_the_free_reactants_at_298_K_kJ_mol": {"ωB97M-V": -36.2, "PW6B95-D3(BJ)": -31.8, "PBE0-D3(BJ)": -32.2, "r²SCAN-D4": -34.9, "range": "4.4 kJ/mol, 13% of their mean size", "signs": "agree"}, "entropy_at_298_K_J_mol_K": -201.0, "parting": ["H–N 1.02 Å, order 0.95", "Si–F 1.63 Å, order 1.02"], "forming": ["H–F 2.53 Å, order 0.00", "Si–N 2.07 Å, order 0.62"], "charge_on_the_first_reactants_atoms_e": 0.31}]}], "rates": {"°C": [100, 200, 300, 400], "log10_rate_constant_cm3_per_molecule_and_s": {"ωB97M-V": [-24.3, -22.5, -21.3, -20.4], "PW6B95-D3(BJ)": [-25.1, -23.2, -21.9, -20.9], "PBE0-D3(BJ)": [-24.3, -22.6, -21.4, -20.5], "r²SCAN-D4": [-24.1, -22.4, -21.2, -20.4], "range": [1.0, 0.8, 0.7, 0.5]}, "ωB97M-V_log10_chance_per_collision": [-14.8, -13.1, -12.0, -11.1], "ωB97M-V_limited_at_300_°C_by": "a saddle", "ωB97M-V_tunnelling_factor_at_the_highest_saddle": [1.0, 1.0, 1.0, 1.0]}, "run_times": ["search over shapes, conformers and spins, with the learned potential OrbMol-v2, 3 runs (2 to 17 atoms): 12 to 45 s each on 4 vCPUs (AMD EPYC, Intel Xeon).", "ωB97X-D3(BJ) relaxations and vibrations, and single points in four functionals, in PySCF, 2 runs (2 to 10 atoms): 10 to 95 s each on 4 vCPUs (AMD EPYC).", "ωB97X-D3(BJ) relaxations and vibrations, and single points in four functionals, in PySCF, 2 runs (17 to 25 atoms): 857 to 3,563 s each on 16 vCPUs (AMD EPYC).", "search over shapes, conformers and spins, with the learned potential OrbMol-v2 (25 atoms): 79 s on 16 vCPUs (Intel Xeon).", "search for a reaction's path, with the learned potential OrbMol-v2, 2 runs (27 atoms): 1,910 to 2,486 s each on 16 vCPUs (AMD EPYC).", "ωB97X-D3(BJ) saddle search and vibrations, and single points in four functionals, in PySCF (27 atoms): 2,583 s on 16 vCPUs (AMD EPYC).", "ωB97X-D3(BJ) relaxation of a complex, its vibrations, and single points in four functionals, in PySCF (27 atoms): 4,699 s on 16 vCPUs (AMD EPYC)."]}